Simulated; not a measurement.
{"material": "Pm-3m HfIr₃(100) on P4mm BaTiO₃(100)", "family": "metals on semiconductors and insulators", "design": {"substrate": "BaTiO3", "film": "HfIr3", "fit": 1}, "method": "One abrupt interface between two stoichiometric slabs in vacuum, at 0 K, with the film strained to the substrate. Indices are on the axes of each space group's standard setting. Each crystal was relaxed beforehand in r²SCAN+rVV10 in VASP. The learned potential PET-MAD ranked its faces and endings, and with D3 chose the arrangement, and but for magnetic metals and some other magnets set the film's thinning and inner displacements and each slab's far face, which DFT holds as they are. r²SCAN+rVV10 in our DFT code (PAW, 480 eV, dipole correction) relaxed up to 6 Å on each side of the interface, and the same atoms of each slab alone, for up to three pairs of endings. The values are those of the pair with the highest work of separation less the cost of its two cuts, which is the potential's less what the bare slabs gain in DFT. Band edges are those of the unstrained bulk crystals in HSE06, plus any spin–orbit shift from r²SCAN in VASP, lined up by the atoms' potentials in each slab's middle, and followed to the interface along any field there.", "check_against_measurements": {"summary": "The barriers were compared with published measurements on 249 pairs, whatever face was measured and with a pair's two barriers related by its measured gap, and were 0.45 eV off for electrons and 0.53 for holes (root mean square), with the largest misses on wide gaps. Their differences between two substrates under one metal beat predicting none, though for electrons only narrowly without the gaps of over 5 eV, but those between two metals on one substrate didn't: they were 0.44 eV off against 0.38, though 70% of those measured at 0.2 eV or more had the right sign. The works were compared with those of 62 pairs, mostly from liquid drops on ceramics or glass and then raised by 28% (the median by which the solid metals' calculated surface energies exceed their liquids' measured surface tensions), and were 0.76 J/m² too high on average, most of all on nitrides, SiC and diamond, and their differences were worse than predicting none (1.04 against 0.54 J/m²). The dipole is unchecked. Where two metals' barriers were calculated to differ by 0.65 eV or more, the measured difference was typically a third of that, so a ranking of metals is the calculation's, and may not hold in real contacts. The 25 electron barriers that were calculated at 0.6 eV or less, with 1.5 eV or more for holes, were 0.5 eV too low on average. About a fifth of the library was added after this comparison: most of its magnets, ordered alloys and semimetals, every crystal of over 24 atoms, and those with Pr, Nd or a noble gas. Eleven electron barriers with those metals, seven of them Cr's, were then 0.77 eV off, or 0.43 without Cr on BN, which was 2.2 eV too low. Three more were stopped unfinished.", "properties": {"electron barrier": {"bar": "missed, with an error in a change of substrate of 0.63 eV, against a bar of 0.40 and 1.31 for predicting no change", "least_change_taken_as_resolved": "0.65 eV"}, "hole barrier": {"bar": "missed, with an error in a change of substrate of 0.80 eV, against a bar of 0.40 and 1.71 for predicting no change", "least_change_taken_as_resolved": "0.8 eV"}}, "failed": {"a barrier's change between two metals on one substrate": "an error of 0.44 eV, against a bar of 0.40 and 0.38 for predicting no change", "work of separation": "an error in a change of 1.04 J/m², against a bar of 0.45 and 0.54 for predicting no change"}}, "known_limit": "Against measurements of liquid metals on crystals with a gap, this method's works of separation did worse than predicting no change. They are those of ideal, clean faces, and can be many times the measured ones, above all on diamond, SiC and nitrides.", "warnings": ["Nothing tests how far the two crystals would react in time, or whether this interface could be grown. Other faces, endings or oxygen contents can give very different values."], "caution": "Some of these results are doubtful; see the notes after them.", "substrate": {"formula": "BaTiO3", "space_group": "P4mm", "lattice_lengths_A": [3.976, 3.976, 4.038], "face": "(100)", "cells_in_the_ending": 1, "outer_planes_before_relaxing": "TiO₂, BaO at 2.0 Å", "on_the_relaxed_bare_face": "each element's outermost atom lies at a depth of 0.0 Å for O, 0.1 Å for Ti and 1.9 Å for Ba", "hse06_gap_eV": 3.28, "r2scan_rvv10_gap_without_spin_orbit_coupling_eV": 2.21, "spin_orbit_coupling_included": true, "bare_ionisation_energy_eV": 7.45, "bare_electron_affinity_eV": 4.16}, "film": {"formula": "HfIr3", "space_group": "Pm-3m", "lattice_lengths_A": [3.926, 3.926, 3.926], "face": "(100)", "cells_in_the_ending": 1, "outer_planes_before_relaxing": "HfIr, Ir₂ at 2.0 Å", "on_the_relaxed_bare_face": "each element's outermost atom lies at a depth of 0.0 Å for Hf and 0.0 Å for Ir", "note": "The lattice lengths are the unstrained crystal's, and the bare levels the strained film's.", "bare_work_function_eV": 4.81}, "fit": "1 cell of HfIr₃(100) on 1 of BaTiO₃(100), with [001] along [010], in 16.1 Å² and 37 atoms; the film is strained by +2.9% and +1.3% in the plane and −1.5% along its normal", "values": {"electron_barrier_eV": 0.31, "hole_barrier_eV": 2.98, "work_of_separation_J_per_m2": 3.35, "shortest_distance_across_A": 2.07, "interface_dipole_eV": 0.33}, "standard_errors": {"electron_barrier_eV": 0.2, "hole_barrier_eV": 0.2, "interface_dipole_eV": 0.2}, "definitions": {"electron_barrier_eV": "The substrate's conduction edge less the Fermi level.", "hole_barrier_eV": "The Fermi level less the substrate's valence edge.", "work_of_separation_J_per_m2": "The energy to part the interface into two relaxed slabs, with the film still strained.", "shortest_distance_across_A": "The shortest distance between an atom of the substrate and one of the film.", "interface_dipole_eV": "How far joining raises the film's levels against the substrate's, from where a common vacuum level puts them.", "standard_errors": "Rough allowances for tied endings, a field in a slab, charge in r²SCAN's bands or a semimetal's gap on the k-mesh. They aren't statistical, and leave out the method's own error."}, "search": ["the learned potential PET-MAD, with D3's dispersion, relaxed 32 placings of 4 pairs of endings, and has a work of separation of 3.50 J/m² for this one", "BaTiO₃ ends, before relaxing and in one cell of its face, in TiO₂, BaO at 2.0 Å", "HfIr₃ ends, before relaxing and in one cell of its face, in HfIr, Ir₂ at 2.0 Å"], "other_endings": ["in the same DFT with HfIr₃ ending in Ir₂, HfIr at 2.0 Å, which ranks 0.40 J/m² behind: electron barrier 0.42 eV, hole barrier 2.87 eV, dipole +0.58 eV and work of separation 2.99 J/m², with a bare work function of 5.16 eV for HfIr₃ and Ir–O nearest across (its joined cell's furthest atom, of O, moved 0.09 Å; less sure, for charge in r²SCAN's own bands)", "in the same DFT with BaTiO₃ ending in BaO, TiO₂ at 2.0 Å, which ranks 1.48 J/m² behind: electron barrier 0.12 eV, hole barrier 3.16 eV, dipole +4.14 eV and work of separation 1.86 J/m², with a bare ionisation energy of 3.83 eV for BaTiO₃ and Hf–O nearest across (its joined cell's furthest atom, of Ir, moved 0.27 Å; less sure, for charge in r²SCAN's own bands)"], "bonding": "shortest distance across 2.07 Å (Ir–O, the film's atom first); contacts within 1.17 times their covalent radii and 0.7 Å of both atoms' shortest: Ir–O 6.2 per nm² at 2.07 Å, Hf–O 6.2 per nm² at 2.11 Å", "structure": {"cell_A": [[3.976, 0.0, 0.0], [0.0, 4.038, 0.0], [0.0, 0.0, 43.2]], "symbols": "Ba O Ti O O Ba O Ti O O Ba O Ti O O Ba O Ti O O Ba O Ti O O Ir Ir Hf Ir Ir Ir Hf Ir Ir Ir Hf Ir", "substrate_atoms": 25, "positions_from_the_learned_potential_A": [[0.01, 0.02, 6.9], [1.98, 1.97, 6.85], [2.0, 2.07, 8.75], [1.99, 3.97, 8.76], [3.97, 1.98, 8.76], [0.0, 0.01, 10.8], [1.99, 1.97, 10.79], [1.99, 2.09, 12.76], [1.99, 3.95, 12.76], [0.0, 1.97, 12.76], [0.0, 0.01, 14.75], [1.99, 1.97, 14.75], [1.99, 2.09, 16.74], [1.99, 3.95, 16.74], [0.0, 1.97, 16.74], [0.0, 0.01, 18.73], [1.99, 1.97, 18.73], [1.93, 2.08, 20.67], [2.0, 3.95, 20.72], [0.04, 1.97, 20.73], [3.97, 4.02, 22.7], [2.0, 1.98, 22.7], [1.99, 1.99, 24.65], [1.99, 4.01, 24.75], [0.01, 2.0, 24.68], [0.01, 4.01, 36.34], [1.99, 2.0, 36.35], [2.0, 4.02, 34.51], [0.01, 2.0, 34.56], [0.01, 4.02, 32.59], [2.0, 2.0, 32.59], [1.99, 4.02, 30.68], [0.01, 2.0, 30.65], [0.01, 4.02, 28.7], [2.0, 2.0, 28.71], [2.0, 4.01, 26.86], [0.01, 2.0, 26.74]], "relaxed_positions_A": [[0.01, 0.02, 6.9], [1.98, 1.97, 6.85], [2.0, 2.07, 8.75], [1.99, 3.97, 8.76], [3.97, 1.98, 8.76], [0.0, 0.01, 10.8], [1.99, 1.97, 10.79], [1.99, 2.09, 12.76], [1.99, 3.95, 12.76], [0.0, 1.97, 12.76], [0.0, 0.01, 14.75], [1.99, 1.97, 14.75], [1.99, 2.09, 16.74], [1.99, 3.95, 16.74], [0.0, 1.97, 16.74], [0.0, 0.01, 18.73], [1.99, 1.97, 18.73], [1.97, 2.08, 20.71], [1.99, 3.95, 20.73], [0.01, 1.97, 20.72], [3.97, 4.03, 22.71], [1.99, 1.98, 22.7], [1.99, 2.0, 24.67], [1.99, 4.02, 24.76], [0.0, 2.0, 24.67], [0.01, 4.01, 36.3], [1.99, 2.0, 36.3], [1.99, 4.02, 34.46], [0.0, 2.0, 34.51], [0.0, 4.02, 32.54], [1.99, 2.0, 32.54], [1.99, 4.02, 30.62], [0.0, 2.0, 30.67], [0.0, 4.02, 28.69], [1.99, 2.0, 28.69], [1.99, 4.02, 26.87], [0.0, 2.0, 26.74]], "largest_force_eV_per_A": 0.042}, "notes_on_the_results": {"warnings": ["The Fermi level has reached r²SCAN's own conduction band, whose carriers hold it back, so the barriers are less sure. The edges are read just behind the relaxed atoms."]}, "run_times": ["structure search with the learned potential PET-MAD and D3 (37 atoms): 104 s on 16 vCPUs (AMD EPYC).", "r²SCAN+rVV10 potentials and edges of a bulk crystal in our DFT code (5 atoms): 7 s on 16 vCPUs (Intel Xeon).", "HSE06 band edges of a bulk crystal in our DFT code (5 atoms): 14 s on 16 vCPUs (Intel Xeon).", "r²SCAN+rVV10 relaxation of a slab in our DFT code, 7 runs (12 to 37 atoms): 19 to 180 s each on 16 vCPUs (AMD EPYC, Intel Xeon).", "r²SCAN+rVV10 single point of a slab in our DFT code, 7 runs (12 to 37 atoms): 9 to 95 s each on 16 vCPUs (AMD EPYC, Intel Xeon)."]}